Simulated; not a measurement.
{"series": "Wet etching by HF with H₃O⁺, with 3 further water molecules: A bond on an edge of a ten-atom cage cut from silicon and capped with H, as on a (100) face", "what_changes": "the centre's groups", "about": "These values are gathered from the members' own records, and the series may have further members that aren't given here. A pair of members is compared in the methods that have both. The methods disagree on it if two put it in opposite orders, each by more than any stated margin, and it's otherwise too close to tell if one is within that margin. Signs are counted likewise. A percentage is null where the mean size is within the margin. Agreement between methods doesn't show that they're right.", "quantities": [{"quantity": "the free-energy barrier at 25 °C, in kJ/mol, as the largest rise from the separate reactants, their complex or an intermediate", "methods_and_checks": ["Each cluster is a free molecule, whose name gives the bond that breaks after a dash, or as atoms 1 and 2 of its SMILES, and one step's rate isn't a film's etch rate. The functionals' values are def2-TZVPD single points by PySCF 2.15.1, in SMD water unless another continuum is named, on B3LYP-D4's structures, which a learned potential proposed, and with B3LYP-D4's vibrations. Any CCSD(T) is Psi4 1.11's DLPNO, with MP2's correction to the basis limit and ωB97M-V's solvation. The separate reactants are the cluster alone, and the etchant with its waters, each at 1 mol/L but for water, which is pure. Every method's barrier is along the path whose top is the lowest found by ωB97M-V, though it may start from a minimum beside that path, and every method's highest free energy is on that same path, which needn't be the lowest by the other methods. These calculations missed their check against measurements. ωB97M-V's barriers are 13 kJ/mol (17%) off on average for molecules in water, and order 49 of 53 clearly different pairs rightly, but its differences are about as far off as the measured ones are large. Against films' etch rates it's 27 kJ/mol (30%) off for Si, Ge and their compounds, and 44 (54%) too low for metals' oxides. It orders only 24 of 35 clear pairs of films rightly, and wrongly makes nitride faster than silica in dilute HF, and Ge slower than Si in H₂O₂.", "The etchant's parts start together, and the cost of bringing them together from a dilute bath is left out."], "members": [{"member": "SiH₂–Si on an edge of a ten-atom cage cut from silicon and capped with H, as on a (100) face", "note": "Direct. Its zero leaves out the coming together of HF and H₃O⁺ from a dilute bath, whose free energy is +21 kJ/mol by ωB97M-V at 1 mol/L, from three waters round each.", "ωB97M-V": 129.0, "PBE0-D3(BJ)": 135.4, "r²SCAN-D4": 131.5, "LC-ωPBE-D3(BJ)": 144.7, "ωB97M-V in C-PCM": 150.8}, {"member": "SiH(OH)–Si on an edge of a ten-atom cage cut from silicon and capped with H, as on a (100) face", "note": "Associative. Its zero leaves out the coming together of HF and H₃O⁺ from a dilute bath, whose free energy is +21 kJ/mol by ωB97M-V at 1 mol/L, from three waters round each.", "ωB97M-V": 94.4, "PBE0-D3(BJ)": 102.7, "r²SCAN-D4": 102.6, "LC-ωPBE-D3(BJ)": 120.5, "ωB97M-V in C-PCM": 119.3}, {"member": "SiHF–Si on an edge of a ten-atom cage cut from silicon and capped with H, as on a (100) face", "note": "Associative. Its zero leaves out the coming together of HF and H₃O⁺ from a dilute bath, whose free energy is +21 kJ/mol by ωB97M-V at 1 mol/L, from three waters round each. Its record lists a doubt.", "ωB97M-V": 99.8, "PBE0-D3(BJ)": 108.7, "r²SCAN-D4": 100.8, "LC-ωPBE-D3(BJ)": 118.9, "ωB97M-V in C-PCM": 121.9}, {"member": "Si(OH)₂–Si on an edge of a ten-atom cage cut from silicon and capped with H, as on a (100) face", "note": "Associative. Its zero leaves out the coming together of HF and H₃O⁺ from a dilute bath, whose free energy is +21 kJ/mol by ωB97M-V at 1 mol/L, from three waters round each. Its record lists a doubt.", "ωB97M-V": 80.5, "PBE0-D3(BJ)": 87.5, "r²SCAN-D4": 82.9, "LC-ωPBE-D3(BJ)": 105.4, "ωB97M-V in C-PCM": 103.0}, {"member": "Si(OH)F–Si on an edge of a ten-atom cage cut from silicon and capped with H, as on a (100) face", "note": "Associative. Its zero leaves out the coming together of HF and H₃O⁺ from a dilute bath, whose free energy is +21 kJ/mol by ωB97M-V at 1 mol/L, from three waters round each.", "ωB97M-V": 81.7, "PBE0-D3(BJ)": 91.3, "r²SCAN-D4": 89.6, "LC-ωPBE-D3(BJ)": 107.7, "ωB97M-V in C-PCM": 104.3}, {"member": "SiF₂–Si on an edge of a ten-atom cage cut from silicon and capped with H, as on a (100) face", "note": "Associative. Its zero leaves out the coming together of HF and H₃O⁺ from a dilute bath, whose free energy is +21 kJ/mol by ωB97M-V at 1 mol/L, from three waters round each. Its record lists a doubt.", "ωB97M-V": 93.1, "PBE0-D3(BJ)": 105.2, "r²SCAN-D4": 99.4, "LC-ωPBE-D3(BJ)": 120.6, "ωB97M-V in C-PCM": 127.5}], "agreement": {"margin": 4.0, "all methods": {"on_each_member's_sign": {"agree": 6, "disagree": 0}, "on_each_pair's_order": {"agree": 11, "disagree": 1, "too_close_to_tell": 3}}, "PBE0-D3(BJ) against ωB97M-V": {"on_each_member's_sign": {"agree": 6, "disagree": 0}, "on_each_pair's_order": {"agree": 12, "disagree": 0, "too_close_to_tell": 3}, "mean_difference": 8.72, "mean_absolute_difference_as_percent_of_the_mean_size": 9.0, "mean_absolute_difference_in_changes_between_members_as_percent_of_their_mean_size": 12.4}, "r²SCAN-D4 against ωB97M-V": {"on_each_member's_sign": {"agree": 6, "disagree": 0}, "on_each_pair's_order": {"agree": 11, "disagree": 0, "too_close_to_tell": 4}, "mean_difference": 4.72, "mean_absolute_difference_as_percent_of_the_mean_size": 4.9, "mean_absolute_difference_in_changes_between_members_as_percent_of_their_mean_size": 18.9}, "LC-ωPBE-D3(BJ) against ωB97M-V": {"on_each_member's_sign": {"agree": 6, "disagree": 0}, "on_each_pair's_order": {"agree": 11, "disagree": 0, "too_close_to_tell": 4}, "mean_difference": 23.2, "mean_absolute_difference_as_percent_of_the_mean_size": 24.1, "mean_absolute_difference_in_changes_between_members_as_percent_of_their_mean_size": 27.2}, "ωB97M-V in C-PCM against ωB97M-V": {"on_each_member's_sign": {"agree": 6, "disagree": 0}, "on_each_pair's_order": {"agree": 11, "disagree": 1, "too_close_to_tell": 3}, "mean_difference": 24.7, "mean_absolute_difference_as_percent_of_the_mean_size": 25.6, "mean_absolute_difference_in_changes_between_members_as_percent_of_their_mean_size": 24.0}}}, {"quantity": "the path's highest free energy above the separate reactants at 25 °C, in kJ/mol", "methods_and_checks": ["Each cluster is a free molecule, whose name gives the bond that breaks after a dash, or as atoms 1 and 2 of its SMILES, and one step's rate isn't a film's etch rate. The functionals' values are def2-TZVPD single points by PySCF 2.15.1, in SMD water unless another continuum is named, on B3LYP-D4's structures, which a learned potential proposed, and with B3LYP-D4's vibrations. Any CCSD(T) is Psi4 1.11's DLPNO, with MP2's correction to the basis limit and ωB97M-V's solvation. The separate reactants are the cluster alone, and the etchant with its waters, each at 1 mol/L but for water, which is pure. Every method's barrier is along the path whose top is the lowest found by ωB97M-V, though it may start from a minimum beside that path, and every method's highest free energy is on that same path, which needn't be the lowest by the other methods. These calculations missed their check against measurements. ωB97M-V's barriers are 13 kJ/mol (17%) off on average for molecules in water, and order 49 of 53 clearly different pairs rightly, but its differences are about as far off as the measured ones are large. Against films' etch rates it's 27 kJ/mol (30%) off for Si, Ge and their compounds, and 44 (54%) too low for metals' oxides. It orders only 24 of 35 clear pairs of films rightly, and wrongly makes nitride faster than silica in dilute HF, and Ge slower than Si in H₂O₂.", "The etchant's parts start together, and the cost of bringing them together from a dilute bath is left out."], "members": [{"member": "SiH₂–Si on an edge of a ten-atom cage cut from silicon and capped with H, as on a (100) face", "ωB97M-V": 129.0, "PBE0-D3(BJ)": 135.4, "r²SCAN-D4": 131.5, "LC-ωPBE-D3(BJ)": 144.7, "ωB97M-V in C-PCM": 150.8}, {"member": "SiH(OH)–Si on an edge of a ten-atom cage cut from silicon and capped with H, as on a (100) face", "ωB97M-V": 94.4, "PBE0-D3(BJ)": 102.7, "r²SCAN-D4": 102.6, "LC-ωPBE-D3(BJ)": 120.5, "ωB97M-V in C-PCM": 119.3}, {"member": "SiHF–Si on an edge of a ten-atom cage cut from silicon and capped with H, as on a (100) face", "ωB97M-V": 99.8, "PBE0-D3(BJ)": 108.7, "r²SCAN-D4": 100.8, "LC-ωPBE-D3(BJ)": 118.9, "ωB97M-V in C-PCM": 121.9}, {"member": "Si(OH)₂–Si on an edge of a ten-atom cage cut from silicon and capped with H, as on a (100) face", "ωB97M-V": 80.5, "PBE0-D3(BJ)": 87.5, "r²SCAN-D4": 82.9, "LC-ωPBE-D3(BJ)": 105.4, "ωB97M-V in C-PCM": 103.0}, {"member": "Si(OH)F–Si on an edge of a ten-atom cage cut from silicon and capped with H, as on a (100) face", "ωB97M-V": 81.7, "PBE0-D3(BJ)": 91.3, "r²SCAN-D4": 89.6, "LC-ωPBE-D3(BJ)": 107.7, "ωB97M-V in C-PCM": 104.3}, {"member": "SiF₂–Si on an edge of a ten-atom cage cut from silicon and capped with H, as on a (100) face", "ωB97M-V": 93.1, "PBE0-D3(BJ)": 105.2, "r²SCAN-D4": 99.4, "LC-ωPBE-D3(BJ)": 120.6, "ωB97M-V in C-PCM": 127.5}], "agreement": {"margin": 4.0, "all methods": {"on_each_member's_sign": {"agree": 6, "disagree": 0}, "on_each_pair's_order": {"agree": 11, "disagree": 1, "too_close_to_tell": 3}}, "PBE0-D3(BJ) against ωB97M-V": {"on_each_member's_sign": {"agree": 6, "disagree": 0}, "on_each_pair's_order": {"agree": 12, "disagree": 0, "too_close_to_tell": 3}, "mean_difference": 8.72, "mean_absolute_difference_as_percent_of_the_mean_size": 9.0, "mean_absolute_difference_in_changes_between_members_as_percent_of_their_mean_size": 12.4}, "r²SCAN-D4 against ωB97M-V": {"on_each_member's_sign": {"agree": 6, "disagree": 0}, "on_each_pair's_order": {"agree": 11, "disagree": 0, "too_close_to_tell": 4}, "mean_difference": 4.72, "mean_absolute_difference_as_percent_of_the_mean_size": 4.9, "mean_absolute_difference_in_changes_between_members_as_percent_of_their_mean_size": 18.9}, "LC-ωPBE-D3(BJ) against ωB97M-V": {"on_each_member's_sign": {"agree": 6, "disagree": 0}, "on_each_pair's_order": {"agree": 11, "disagree": 0, "too_close_to_tell": 4}, "mean_difference": 23.2, "mean_absolute_difference_as_percent_of_the_mean_size": 24.1, "mean_absolute_difference_in_changes_between_members_as_percent_of_their_mean_size": 27.2}, "ωB97M-V in C-PCM against ωB97M-V": {"on_each_member's_sign": {"agree": 6, "disagree": 0}, "on_each_pair's_order": {"agree": 11, "disagree": 1, "too_close_to_tell": 3}, "mean_difference": 24.7, "mean_absolute_difference_as_percent_of_the_mean_size": 25.6, "mean_absolute_difference_in_changes_between_members_as_percent_of_their_mean_size": 24.0}}}]}